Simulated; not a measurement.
{"series": "Selective deposition: each precursor on a layer of EtI [iodoethane] on amorphous HfO₂ with 6.7 OH per nm²", "what_changes": "the precursor", "about": "These values are gathered from the members' own records, and the series may have further members that aren't given here. A pair of members is compared in the methods that have both. The methods disagree on it if two put it in opposite orders, each by more than any stated margin, and it's otherwise too close to tell if one is within that margin. Signs are counted likewise. A percentage is null where the mean size is within the margin. Agreement between methods doesn't show that they're right.", "quantities": [{"quantity": "the whole precursor's adsorption energy on the full layer, in eV", "methods_and_checks": ["Plane-wave PAW DFT on slabs in the DFT code. Learned potentials proposed the structures, r²SCAN+rVV10 converged them, and any other method is a single point on those. Energies have no zero-point terms. Each member has the fastest of its searched reactions, by transition-state theory at 250 °C and 10 Pa, so the sort can change along the series. A product can fall back until its by-product leaves, or until a further step uses it up, which is assumed to take a second. An H atom that splits off an arriving molecule on a metal is assumed not to return. The layer is one packing in a small periodic cell, on an ideal slab, and a missing molecule repeats in every cell. A real layer has a range of gaps, and boundaries and dirt, and can spread aside to make room. A co-reactant can also change it, as by hydrolysing a silane's remaining ligands. So these numbers don't say whether a real film grows. No barrier in a layer has been checked against a measurement. Forty cases on layers were searched again, from another seed and with twice the effort. In r²SCAN+rVV10, 76 bound states moved by 0.06 eV on average (5% of the binding), and three were lower by 0.2 to 0.9 eV. 126 reactions' tops moved by 0.15 eV (13% of their mean distance from the gas's level): 12 were lower by 0.2 to 1.3 eV, and 14 higher by 0.2 to 1.0. So the fastest rate at 250 °C moved over a hundredfold on 17 of 75 faces. Both searches share their potentials and their rules for sites, and can miss the same path. These are calculated steps on ideal slabs, and no forecast of whether or where a film grows, even where the methods agree. A rule that we built on such steps called 22 of 50 published cases of selective deposition rightly (44%), where always saying “no selectivity” gets 25."], "members": [{"member": "Hf(NMe₂)₄ [tetrakis(dimethylamido)hafnium]", "r²SCAN+rVV10": -0.97, "rev-vdW-DF2": -0.64, "optB88-vdW": -1.02, "HSE06-D3(BJ)": -0.97, "ωB97M-V": -1.18}, {"member": "HfCl₄ [hafnium tetrachloride]", "r²SCAN+rVV10": -1.74, "rev-vdW-DF2": -1.39, "optB88-vdW": -1.65, "HSE06-D3(BJ)": -1.91, "ωB97M-V": -1.9}, {"member": "HfCp(NMe₂)₃ [(cyclopentadienyl)tris(dimethylamido)hafnium]", "r²SCAN+rVV10": -1.05, "rev-vdW-DF2": -0.93, "optB88-vdW": -1.28, "HSE06-D3(BJ)": -1.17, "ωB97M-V": -1.13}], "agreement": {"margin": 0.1, "all methods": {"on_each_member's_sign": {"agree": 3, "disagree": 0}, "on_each_pair's_order": {"agree": 2, "disagree": 0, "too_close_to_tell": 1}}, "rev-vdW-DF2 against r²SCAN+rVV10": {"on_each_member's_sign": {"agree": 3, "disagree": 0}, "on_each_pair's_order": {"agree": 2, "disagree": 0, "too_close_to_tell": 1}, "mean_difference": 0.267, "mean_absolute_difference_as_percent_of_the_mean_size": 21.3, "mean_absolute_difference_in_changes_between_members_as_percent_of_their_mean_size": 29.9}, "optB88-vdW against r²SCAN+rVV10": {"on_each_member's_sign": {"agree": 3, "disagree": 0}, "on_each_pair's_order": {"agree": 2, "disagree": 0, "too_close_to_tell": 1}, "mean_difference": -0.0633, "mean_absolute_difference_as_percent_of_the_mean_size": 9.8, "mean_absolute_difference_in_changes_between_members_as_percent_of_their_mean_size": 41.6}, "HSE06-D3(BJ) against r²SCAN+rVV10": {"on_each_member's_sign": {"agree": 3, "disagree": 0}, "on_each_pair's_order": {"agree": 2, "disagree": 0, "too_close_to_tell": 1}, "mean_difference": -0.0967, "mean_absolute_difference_as_percent_of_the_mean_size": 7.7, "mean_absolute_difference_in_changes_between_members_as_percent_of_their_mean_size": 22.1}, "ωB97M-V against r²SCAN+rVV10": {"on_each_member's_sign": {"agree": 3, "disagree": 0}, "on_each_pair's_order": {"agree": 2, "disagree": 0, "too_close_to_tell": 1}, "mean_difference": -0.15, "mean_absolute_difference_as_percent_of_the_mean_size": 12.0, "mean_absolute_difference_in_changes_between_members_as_percent_of_their_mean_size": 16.9}}}, {"quantity": "the energy of the fastest reaction's top on the full layer, from the reactants, in eV", "methods_and_checks": ["Plane-wave PAW DFT on slabs in the DFT code. Learned potentials proposed the structures, r²SCAN+rVV10 converged them, and any other method is a single point on those. Energies have no zero-point terms. Each member has the fastest of its searched reactions, by transition-state theory at 250 °C and 10 Pa, so the sort can change along the series. A product can fall back until its by-product leaves, or until a further step uses it up, which is assumed to take a second. An H atom that splits off an arriving molecule on a metal is assumed not to return. The layer is one packing in a small periodic cell, on an ideal slab, and a missing molecule repeats in every cell. A real layer has a range of gaps, and boundaries and dirt, and can spread aside to make room. A co-reactant can also change it, as by hydrolysing a silane's remaining ligands. So these numbers don't say whether a real film grows. No barrier in a layer has been checked against a measurement. Forty cases on layers were searched again, from another seed and with twice the effort. In r²SCAN+rVV10, 76 bound states moved by 0.06 eV on average (5% of the binding), and three were lower by 0.2 to 0.9 eV. 126 reactions' tops moved by 0.15 eV (13% of their mean distance from the gas's level): 12 were lower by 0.2 to 1.3 eV, and 14 higher by 0.2 to 1.0. So the fastest rate at 250 °C moved over a hundredfold on 17 of 75 faces. Both searches share their potentials and their rules for sites, and can miss the same path. These are calculated steps on ideal slabs, and no forecast of whether or where a film grows, even where the methods agree. A rule that we built on such steps called 22 of 50 published cases of selective deposition rightly (44%), where always saying “no selectivity” gets 25."], "members": [{"member": "Hf(NMe₂)₄ [tetrakis(dimethylamido)hafnium]", "note": "O–H* + Hf(NMe₂)₄ → O–Hf(NMe₂)₃* + HNMe₂. Somewhere on its path other bonds changed too, or an inhibitor was pushed up.", "r²SCAN+rVV10": -1.67, "rev-vdW-DF2": -1.41, "optB88-vdW": -1.78, "HSE06-D3(BJ)": -1.69, "ωB97M-V": -1.83}, {"member": "HfCl₄ [hafnium tetrachloride]", "note": "O–H* + HfCl₄ → O–HfCl₃* + HCl.", "r²SCAN+rVV10": -0.54, "rev-vdW-DF2": -0.38, "optB88-vdW": -0.58, "HSE06-D3(BJ)": -0.63, "ωB97M-V": -0.6}, {"member": "HfCp(NMe₂)₃ [(cyclopentadienyl)tris(dimethylamido)hafnium]", "note": "O–H* + HfCp(NMe₂)₃ → O–Hf(C₅H₅)(NMe₂)₂* + HNMe₂. Its top is a constrained structure, and no saddle.", "r²SCAN+rVV10": -0.27, "rev-vdW-DF2": -0.09, "optB88-vdW": -0.46, "HSE06-D3(BJ)": -0.32, "ωB97M-V": -0.37}], "agreement": {"margin": 0.1, "all methods": {"on_each_member's_sign": {"agree": 2, "disagree": 0, "too_close_to_tell": 1}, "on_each_pair's_order": {"agree": 3, "disagree": 0}}, "rev-vdW-DF2 against r²SCAN+rVV10": {"on_each_member's_sign": {"agree": 2, "disagree": 0, "too_close_to_tell": 1}, "on_each_pair's_order": {"agree": 3, "disagree": 0}, "mean_difference": 0.2, "mean_absolute_difference_as_percent_of_the_mean_size": 24.2, "mean_absolute_difference_in_changes_between_members_as_percent_of_their_mean_size": 7.1}, "optB88-vdW against r²SCAN+rVV10": {"on_each_member's_sign": {"agree": 3, "disagree": 0}, "on_each_pair's_order": {"agree": 3, "disagree": 0}, "mean_difference": -0.113, "mean_absolute_difference_as_percent_of_the_mean_size": 13.7, "mean_absolute_difference_in_changes_between_members_as_percent_of_their_mean_size": 10.7}, "HSE06-D3(BJ) against r²SCAN+rVV10": {"on_each_member's_sign": {"agree": 3, "disagree": 0}, "on_each_pair's_order": {"agree": 3, "disagree": 0}, "mean_difference": -0.0533, "mean_absolute_difference_as_percent_of_the_mean_size": 6.5, "mean_absolute_difference_in_changes_between_members_as_percent_of_their_mean_size": 5.0}, "ωB97M-V against r²SCAN+rVV10": {"on_each_member's_sign": {"agree": 3, "disagree": 0}, "on_each_pair's_order": {"agree": 3, "disagree": 0}, "mean_difference": -0.107, "mean_absolute_difference_as_percent_of_the_mean_size": 12.9, "mean_absolute_difference_in_changes_between_members_as_percent_of_their_mean_size": 7.1}}}, {"quantity": "the whole precursor's adsorption energy on the layer with one molecule missing, in eV", "methods_and_checks": ["Plane-wave PAW DFT on slabs in the DFT code. Learned potentials proposed the structures, r²SCAN+rVV10 converged them, and any other method is a single point on those. Energies have no zero-point terms. Each member has the fastest of its searched reactions, by transition-state theory at 250 °C and 10 Pa, so the sort can change along the series. A product can fall back until its by-product leaves, or until a further step uses it up, which is assumed to take a second. An H atom that splits off an arriving molecule on a metal is assumed not to return. The layer is one packing in a small periodic cell, on an ideal slab, and a missing molecule repeats in every cell. A real layer has a range of gaps, and boundaries and dirt, and can spread aside to make room. A co-reactant can also change it, as by hydrolysing a silane's remaining ligands. So these numbers don't say whether a real film grows. No barrier in a layer has been checked against a measurement. Forty cases on layers were searched again, from another seed and with twice the effort. In r²SCAN+rVV10, 76 bound states moved by 0.06 eV on average (5% of the binding), and three were lower by 0.2 to 0.9 eV. 126 reactions' tops moved by 0.15 eV (13% of their mean distance from the gas's level): 12 were lower by 0.2 to 1.3 eV, and 14 higher by 0.2 to 1.0. So the fastest rate at 250 °C moved over a hundredfold on 17 of 75 faces. Both searches share their potentials and their rules for sites, and can miss the same path. These are calculated steps on ideal slabs, and no forecast of whether or where a film grows, even where the methods agree. A rule that we built on such steps called 22 of 50 published cases of selective deposition rightly (44%), where always saying “no selectivity” gets 25."], "members": [{"member": "Hf(NMe₂)₄ [tetrakis(dimethylamido)hafnium]", "r²SCAN+rVV10": -1.57, "rev-vdW-DF2": -1.14, "optB88-vdW": -1.62, "HSE06-D3(BJ)": -1.73, "ωB97M-V": -1.74}, {"member": "HfCl₄ [hafnium tetrachloride]", "r²SCAN+rVV10": -2.5, "rev-vdW-DF2": -2.06, "optB88-vdW": -2.33, "HSE06-D3(BJ)": -2.72, "ωB97M-V": -2.66}, {"member": "HfCp(NMe₂)₃ [(cyclopentadienyl)tris(dimethylamido)hafnium]", "r²SCAN+rVV10": -1.36, "rev-vdW-DF2": -1.13, "optB88-vdW": -1.55, "HSE06-D3(BJ)": -1.62, "ωB97M-V": -1.52}], "agreement": {"margin": 0.1, "all methods": {"on_each_member's_sign": {"agree": 3, "disagree": 0}, "on_each_pair's_order": {"agree": 2, "disagree": 0, "too_close_to_tell": 1}}, "rev-vdW-DF2 against r²SCAN+rVV10": {"on_each_member's_sign": {"agree": 3, "disagree": 0}, "on_each_pair's_order": {"agree": 2, "disagree": 0, "too_close_to_tell": 1}, "mean_difference": 0.367, "mean_absolute_difference_as_percent_of_the_mean_size": 20.3, "mean_absolute_difference_in_changes_between_members_as_percent_of_their_mean_size": 18.4}, "optB88-vdW against r²SCAN+rVV10": {"on_each_member's_sign": {"agree": 3, "disagree": 0}, "on_each_pair's_order": {"agree": 2, "disagree": 0, "too_close_to_tell": 1}, "mean_difference": -0.0233, "mean_absolute_difference_as_percent_of_the_mean_size": 7.6, "mean_absolute_difference_in_changes_between_members_as_percent_of_their_mean_size": 31.6}, "HSE06-D3(BJ) against r²SCAN+rVV10": {"on_each_member's_sign": {"agree": 3, "disagree": 0}, "on_each_pair's_order": {"agree": 3, "disagree": 0}, "mean_difference": -0.213, "mean_absolute_difference_as_percent_of_the_mean_size": 11.8, "mean_absolute_difference_in_changes_between_members_as_percent_of_their_mean_size": 8.8}, "ωB97M-V against r²SCAN+rVV10": {"on_each_member's_sign": {"agree": 3, "disagree": 0}, "on_each_pair's_order": {"agree": 3, "disagree": 0}, "mean_difference": -0.163, "mean_absolute_difference_as_percent_of_the_mean_size": 9.0, "mean_absolute_difference_in_changes_between_members_as_percent_of_their_mean_size": 0.9}}}, {"quantity": "the energy of the fastest reaction's top on the layer with one molecule missing, from the reactants, in eV", "methods_and_checks": ["Plane-wave PAW DFT on slabs in the DFT code. Learned potentials proposed the structures, r²SCAN+rVV10 converged them, and any other method is a single point on those. Energies have no zero-point terms. Each member has the fastest of its searched reactions, by transition-state theory at 250 °C and 10 Pa, so the sort can change along the series. A product can fall back until its by-product leaves, or until a further step uses it up, which is assumed to take a second. An H atom that splits off an arriving molecule on a metal is assumed not to return. The layer is one packing in a small periodic cell, on an ideal slab, and a missing molecule repeats in every cell. A real layer has a range of gaps, and boundaries and dirt, and can spread aside to make room. A co-reactant can also change it, as by hydrolysing a silane's remaining ligands. So these numbers don't say whether a real film grows. No barrier in a layer has been checked against a measurement. Forty cases on layers were searched again, from another seed and with twice the effort. In r²SCAN+rVV10, 76 bound states moved by 0.06 eV on average (5% of the binding), and three were lower by 0.2 to 0.9 eV. 126 reactions' tops moved by 0.15 eV (13% of their mean distance from the gas's level): 12 were lower by 0.2 to 1.3 eV, and 14 higher by 0.2 to 1.0. So the fastest rate at 250 °C moved over a hundredfold on 17 of 75 faces. Both searches share their potentials and their rules for sites, and can miss the same path. These are calculated steps on ideal slabs, and no forecast of whether or where a film grows, even where the methods agree. A rule that we built on such steps called 22 of 50 published cases of selective deposition rightly (44%), where always saying “no selectivity” gets 25."], "members": [{"member": "Hf(NMe₂)₄ [tetrakis(dimethylamido)hafnium]", "note": "O–H* + Hf(NMe₂)₄ → O–Hf(NMe₂)₃* + HNMe₂. Somewhere on its path other bonds changed too, or an inhibitor was pushed up.", "r²SCAN+rVV10": -1.09, "rev-vdW-DF2": -0.71, "optB88-vdW": -1.18, "HSE06-D3(BJ)": -1.24, "ωB97M-V": -1.25}, {"member": "HfCl₄ [hafnium tetrachloride]", "note": "O–H* + HfCl₄ → O–HfCl₃* + HCl. Somewhere on its path other bonds changed too, or an inhibitor was pushed up.", "r²SCAN+rVV10": -0.97, "rev-vdW-DF2": -0.67, "optB88-vdW": -0.89, "HSE06-D3(BJ)": -1.18, "ωB97M-V": -0.99}, {"member": "HfCp(NMe₂)₃ [(cyclopentadienyl)tris(dimethylamido)hafnium]", "note": "O–H* + HfCp(NMe₂)₃ → O–Hf(C₅H₅)(NMe₂)₂* + HNMe₂. Somewhere on its path inhibitors have moved across the face, with no barrier calculated for that. Somewhere on its path other bonds changed too, or an inhibitor was pushed up.", "r²SCAN+rVV10": -0.83, "rev-vdW-DF2": -0.63, "optB88-vdW": -1.04, "HSE06-D3(BJ)": -1.01, "ωB97M-V": -0.88}], "agreement": {"margin": 0.1, "all methods": {"on_each_member's_sign": {"agree": 3, "disagree": 0}, "on_each_pair's_order": {"agree": 0, "disagree": 1, "too_close_to_tell": 2}}, "rev-vdW-DF2 against r²SCAN+rVV10": {"on_each_member's_sign": {"agree": 3, "disagree": 0}, "on_each_pair's_order": {"agree": 0, "disagree": 0, "too_close_to_tell": 3}, "mean_difference": 0.293, "mean_absolute_difference_as_percent_of_the_mean_size": 30.4, "mean_absolute_difference_in_changes_between_members_as_percent_of_their_mean_size": 69.2}, "optB88-vdW against r²SCAN+rVV10": {"on_each_member's_sign": {"agree": 3, "disagree": 0}, "on_each_pair's_order": {"agree": 2, "disagree": 1}, "mean_difference": -0.0733, "mean_absolute_difference_as_percent_of_the_mean_size": 13.1, "mean_absolute_difference_in_changes_between_members_as_percent_of_their_mean_size": 111.5}, "HSE06-D3(BJ) against r²SCAN+rVV10": {"on_each_member's_sign": {"agree": 3, "disagree": 0}, "on_each_pair's_order": {"agree": 2, "disagree": 0, "too_close_to_tell": 1}, "mean_difference": -0.18, "mean_absolute_difference_as_percent_of_the_mean_size": 18.7, "mean_absolute_difference_in_changes_between_members_as_percent_of_their_mean_size": 23.1}, "ωB97M-V against r²SCAN+rVV10": {"on_each_member's_sign": {"agree": 3, "disagree": 0}, "on_each_pair's_order": {"agree": 3, "disagree": 0}, "mean_difference": -0.0767, "mean_absolute_difference_as_percent_of_the_mean_size": 8.0, "mean_absolute_difference_in_changes_between_members_as_percent_of_their_mean_size": 53.8}}}]}